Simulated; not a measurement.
{"material": "P-3m1 ThCu₂P₂(0001) on P-3m1 Hf₂N₂S(0001)", "family": "junctions of semiconductors and insulators", "design": {"substrate": "Hf2N2S", "film": "ThCu2P2", "fit": 1}, "method": "One abrupt interface between two stoichiometric slabs in vacuum, at 0 K, with the film strained to the substrate. Indices are on the axes of each space group's standard setting. Each crystal was relaxed beforehand in r²SCAN+rVV10 in VASP. The learned potential PET-MAD ranked its faces and endings, and with D3 chose the arrangement, and but for magnetic metals and some other magnets set the film's thinning and inner displacements and each slab's far face, which DFT holds as they are. r²SCAN+rVV10 in our DFT code (PAW, 480 eV, dipole correction) relaxed up to 6 Å on each side of the interface, and the same atoms of each slab alone, for up to three pairs of endings. The values are those of the pair with the highest work of separation less the cost of its two cuts, which is the potential's less what the bare slabs gain in DFT. Band edges are those of the unstrained bulk crystals in HSE06, plus any spin–orbit shift from r²SCAN in VASP, lined up by the atoms' potentials in each slab's middle, and followed to the interface along any field there.", "check_against_measurements": {"summary": "The valence offsets were compared with published measurements on 103 pairs, whatever face was measured, and the conduction offsets on 40, many of them derived from measured gaps. They were 0.91 and 0.93 eV off (root mean square). Half of the valence offsets were within 0.38 eV, but 19 missed by over 1 eV, and the worst by 3.9 eV. Sorted afterwards, those with a face that is said to be made neutral by a partly filled plane, or with a warning of a field, did no better than predicting no change, and those with a gap of over 6 eV were about 1.2 eV off. The work and the dipole are unchecked. About a fifth of the library was added after this comparison: most of its magnets, ordered alloys and semimetals, every crystal of over 24 atoms, and those with Pr, Nd or a noble gas.", "properties": {"valence offset": {"bar": "missed, with a mean error in a change of 0.92 eV, against a bar of 0.35 and 1.76 for predicting no change", "least_change_taken_as_resolved": "0.95 eV"}, "conduction offset": {"bar": "missed, with a mean error in a change of 0.70 eV, against a bar of 0.35 and 1.42 for predicting no change", "least_change_taken_as_resolved": "0.95 eV"}}}, "warnings": ["Nothing tests how far the two crystals would react in time, or whether this interface could be grown. Other faces, endings or oxygen contents can give very different values."], "caution": "Some of these results are doubtful; see the notes after them.", "substrate": {"formula": "Hf2N2S", "space_group": "P-3m1", "lattice_lengths_A": [3.571, 3.571, 6.394], "face": "(0001)", "cells_in_the_ending": 1, "outer_planes_before_relaxing": "N, Hf at 0.4 Å, S at 2.3 Å", "on_the_relaxed_bare_face": "each element's outermost atom lies at a depth of 0.0 Å for N, 0.5 Å for Hf and 2.4 Å for S", "hse06_gap_eV": 1.75, "r2scan_rvv10_gap_without_spin_orbit_coupling_eV": 1.18, "spin_orbit_coupling_included": true, "bare_ionisation_energy_eV": 6.05, "bare_electron_affinity_eV": 4.3}, "film": {"formula": "ThCu2P2", "space_group": "P-3m1", "lattice_lengths_A": [3.998, 3.998, 6.475], "face": "(0001)", "cells_in_the_ending": 1, "outer_planes_before_relaxing": "Cu, P at 0.6 Å, Th at 2.4 Å", "on_the_relaxed_bare_face": "each element's outermost atom lies at a depth of 0.0 Å for Cu, 0.3 Å for P and 2.0 Å for Th", "note": "The lattice lengths are the unstrained crystal's, and the bare levels the strained film's.", "hse06_gap_eV": 0.35, "r2scan_rvv10_gap_without_spin_orbit_coupling_eV": 0.2, "spin_orbit_coupling_included": true, "bare_ionisation_energy_eV": 4.93, "bare_electron_affinity_eV": 4.58}, "fit": "3 cells of ThCu₂P₂(0001) on 4 of Hf₂N₂S(0001), with [01-10] along [11-20], in 44.2 Å² and 140 atoms; the film is strained by +3.1% and +3.1% in the plane and −1.7% along its normal", "values": {"valence_offset_eV": 1.25, "conduction_offset_eV": -0.15, "work_of_separation_J_per_m2": 0.8, "shortest_distance_across_A": 1.97, "interface_dipole_eV": 0.13, "alignment": "between types I and II, as the two conduction edges are nearly level"}, "standard_errors": {"valence_offset_eV": 0.2, "conduction_offset_eV": 0.2, "interface_dipole_eV": 0.2}, "definitions": {"valence_offset_eV": "The film's valence edge less the substrate's.", "conduction_offset_eV": "The film's conduction edge less the substrate's.", "work_of_separation_J_per_m2": "The energy to part the interface into two relaxed slabs, with the film still strained.", "shortest_distance_across_A": "The shortest distance between an atom of the substrate and one of the film.", "interface_dipole_eV": "How far joining raises the film's levels against the substrate's, from where a common vacuum level puts them.", "standard_errors": "Rough allowances for tied endings, a field in a slab, charge in r²SCAN's bands or a semimetal's gap on the k-mesh. They aren't statistical, and leave out the method's own error."}, "search": ["the learned potential PET-MAD, with D3's dispersion, relaxed 32 placings, and has a work of separation of 0.97 J/m² for this one", "Hf₂N₂S ends, before relaxing and in one cell of its face, in N, Hf at 0.4 Å, S at 2.3 Å", "ThCu₂P₂ ends, before relaxing and in one cell of its face, in Cu, P at 0.6 Å, Th at 2.4 Å"], "other_endings": [], "bonding": "shortest distance across 1.97 Å (Cu–N, the film's atom first); contacts within 1.17 times their covalent radii and 0.7 Å of both atoms' shortest: Cu–N 6.8 per nm² at 1.97–2.16 Å, P–Hf 2.3 per nm² at 2.73 Å", "structure": {"cell_A": [[7.142, 0.0, 0.0], [-3.571, 6.185, 0.0], [0.0, 0.0, 64.0]], "symbols": "N Hf S Hf N N Hf S Hf N N Hf S Hf N N Hf S Hf N N Hf S Hf N N Hf S Hf N N Hf S Hf N N Hf S Hf N N Hf S Hf N N Hf S Hf N N Hf S Hf N N Hf S Hf N N Hf S Hf N N Hf S Hf N N Hf S Hf N N Hf S Hf N Cu P Th P Cu Cu P Th P Cu Cu P Th P Cu Cu P Th P Cu Cu P Th P Cu Cu P Th P Cu Cu P Th P Cu Cu P Th P Cu Cu P Th P Cu Cu P Th P Cu Cu P Th P Cu Cu P Th P Cu", "substrate_atoms": 80, "positions_from_the_learned_potential_A": [[-0.0, 2.06, 7.27], [1.78, 1.03, 7.8], [0.0, 0.0, 9.69], [-0.0, 2.06, 11.58], [1.79, 1.03, 12.03], [-0.0, 2.06, 13.75], [1.79, 1.03, 14.19], [0.0, 0.0, 16.09], [-0.0, 2.06, 17.98], [1.79, 1.03, 18.42], [-0.0, 2.06, 20.14], [1.79, 1.03, 20.59], [0.0, 0.0, 22.48], [-0.0, 2.06, 24.37], [1.79, 1.03, 24.82], [-0.0, 2.06, 26.53], [1.79, 1.03, 26.96], [0.01, 0.03, 28.9], [0.02, 2.07, 30.85], [1.77, 0.97, 31.35], [-1.79, 5.16, 7.27], [-0.0, 4.12, 7.8], [-1.78, 3.1, 9.69], [-1.79, 5.15, 11.58], [-0.0, 4.12, 12.03], [-1.79, 5.15, 13.75], [-0.0, 4.12, 14.19], [5.36, 3.09, 16.09], [-1.79, 5.15, 17.98], [-0.0, 4.12, 18.42], [-1.79, 5.15, 20.14], [-0.0, 4.12, 20.59], [5.36, 3.09, 22.48], [-1.79, 5.15, 24.37], [-0.0, 4.12, 24.82], [-1.79, 5.15, 26.54], [-0.01, 4.12, 26.96], [-1.77, 3.08, 28.89], [-1.82, 5.13, 30.71], [0.03, 4.18, 31.25], [3.57, 2.06, 7.27], [5.36, 1.03, 7.8], [3.57, 0.0, 9.69], [3.57, 2.06, 11.58], [5.36, 1.03, 12.03], [3.57, 2.06, 13.75], [5.36, 1.03, 14.19], [3.57, 0.0, 16.09], [3.57, 2.06, 17.98], [5.36, 1.03, 18.42], [3.57, 2.06, 20.14], [5.36, 1.03, 20.59], [3.57, 0.0, 22.48], [3.57, 2.06, 24.37], [5.36, 1.03, 24.82], [3.57, 2.07, 26.54], [5.35, 1.03, 26.96], [3.55, 0.01, 28.88], [3.54, 2.06, 30.7], [5.34, 1.05, 31.23], [1.78, 5.16, 7.27], [3.57, 4.12, 7.8], [1.79, 3.1, 9.69], [1.78, 5.15, 11.58], [3.57, 4.12, 12.03], [1.79, 5.15, 13.75], [3.57, 4.12, 14.19], [1.79, 3.09, 16.09], [1.79, 5.15, 17.98], [3.57, 4.12, 18.42], [1.79, 5.15, 20.14], [3.57, 4.12, 20.59], [1.79, 3.09, 22.48], [1.79, 5.15, 24.37], [3.57, 4.12, 24.82], [1.79, 5.15, 26.55], [3.58, 4.12, 26.97], [1.76, 3.06, 28.9], [1.82, 5.15, 30.65], [3.55, 4.09, 31.18], [0.39, 2.89, 56.73], [1.58, 0.83, 56.54], [2.78, 2.89, 54.83], [0.4, 2.89, 53.15], [1.59, 0.83, 52.51], [0.39, 2.89, 50.74], [1.59, 0.83, 50.14], [2.78, 2.89, 48.45], [0.4, 2.89, 46.75], [1.59, 0.83, 46.15], [0.39, 2.89, 44.38], [1.59, 0.83, 43.77], [2.78, 2.89, 42.08], [0.4, 2.89, 40.39], [1.59, 0.83, 39.78], [0.16, 2.44, 38.01], [1.38, 0.44, 37.43], [2.57, 2.52, 35.61], [0.11, 2.36, 34.07], [1.4, 0.43, 33.37], [3.96, 4.95, 56.73], [5.16, 2.89, 56.54], [-0.79, 4.95, 54.83], [3.97, 4.95, 53.15], [5.16, 2.89, 52.51], [3.96, 4.95, 50.74], [5.16, 2.89, 50.14], [-0.79, 4.95, 48.45], [3.97, 4.95, 46.75], [5.16, 2.89, 46.15], [3.96, 4.95, 44.38], [5.16, 2.89, 43.77], [-0.79, 4.95, 42.08], [3.97, 4.95, 40.39], [5.16, 2.89, 39.78], [3.68, 4.44, 38.07], [4.88, 2.45, 37.44], [-1.06, 4.53, 35.82], [3.81, 4.65, 34.19], [5.41, 1.39, 33.13], [3.96, 0.82, 56.73], [1.58, 4.95, 56.54], [6.35, 0.83, 54.83], [3.97, 0.83, 53.15], [1.59, 4.95, 52.51], [3.96, 0.82, 50.74], [1.59, 4.95, 50.14], [6.35, 0.83, 48.45], [3.97, 0.83, 46.75], [1.59, 4.95, 46.15], [3.96, 0.82, 44.38], [1.59, 4.95, 43.77], [6.35, 0.83, 42.08], [3.97, 0.83, 40.39], [1.59, 4.95, 39.78], [3.71, 0.38, 38.02], [1.36, 4.48, 37.44], [6.13, 0.37, 35.83], [3.7, 0.32, 34.15], [0.23, 4.44, 33.16]], "relaxed_positions_A": [[-0.0, 2.06, 7.27], [1.78, 1.03, 7.8], [0.0, 0.0, 9.69], [-0.0, 2.06, 11.58], [1.79, 1.03, 12.03], [0.0, 2.06, 13.75], [1.79, 1.03, 14.19], [0.0, 0.0, 16.09], [0.0, 2.06, 17.98], [1.79, 1.03, 18.42], [0.0, 2.06, 20.14], [1.79, 1.03, 20.59], [0.0, 0.0, 22.48], [0.0, 2.06, 24.37], [1.79, 1.03, 24.82], [0.0, 2.06, 26.53], [1.78, 1.04, 26.97], [0.02, 0.01, 28.87], [0.05, 2.1, 31.23], [1.82, 0.95, 31.38], [-1.79, 5.16, 7.27], [-0.0, 4.12, 7.8], [-1.78, 3.1, 9.69], [-1.79, 5.15, 11.58], [0.0, 4.12, 12.03], [-1.79, 5.15, 13.75], [0.0, 4.12, 14.19], [5.36, 3.09, 16.09], [-1.79, 5.15, 17.98], [0.0, 4.12, 18.42], [-1.79, 5.15, 20.14], [0.0, 4.12, 20.59], [5.36, 3.09, 22.48], [-1.79, 5.15, 24.37], [0.0, 4.12, 24.82], [-1.78, 5.16, 26.54], [-0.01, 4.12, 26.98], [-1.78, 3.1, 28.86], [-1.8, 5.15, 30.7], [0.06, 4.23, 31.27], [3.57, 2.06, 7.27], [5.36, 1.03, 7.8], [3.57, 0.0, 9.69], [3.57, 2.06, 11.58], [5.36, 1.03, 12.03], [3.57, 2.06, 13.75], [5.36, 1.03, 14.19], [3.57, 0.0, 16.09], [3.57, 2.06, 17.98], [5.36, 1.03, 18.42], [3.57, 2.06, 20.14], [5.36, 1.03, 20.59], [3.57, 0.0, 22.48], [3.57, 2.06, 24.37], [5.36, 1.03, 24.82], [3.57, 2.06, 26.54], [5.36, 1.04, 26.98], [3.56, 0.02, 28.89], [3.55, 2.08, 30.68], [5.33, 1.09, 31.28], [1.78, 5.16, 7.27], [3.57, 4.12, 7.8], [1.79, 3.1, 9.69], [1.78, 5.15, 11.58], [3.57, 4.12, 12.03], [1.79, 5.15, 13.75], [3.57, 4.12, 14.19], [1.79, 3.09, 16.09], [1.79, 5.15, 17.98], [3.57, 4.12, 18.42], [1.79, 5.15, 20.14], [3.57, 4.12, 20.59], [1.79, 3.09, 22.48], [1.79, 5.15, 24.37], [3.57, 4.12, 24.82], [1.78, 5.15, 26.55], [3.58, 4.12, 27.0], [1.75, 3.07, 28.9], [1.84, 5.19, 30.65], [3.56, 4.11, 31.17], [-0.12, 2.42, 56.77], [1.07, 0.36, 56.58], [2.27, 2.42, 54.86], [-0.11, 2.42, 53.18], [1.08, 0.36, 52.55], [-0.12, 2.42, 50.78], [1.08, 0.36, 50.17], [2.27, 2.42, 48.48], [-0.11, 2.42, 46.79], [1.08, 0.36, 46.18], [-0.12, 2.42, 44.41], [1.08, 0.36, 43.8], [2.27, 2.42, 42.11], [-0.11, 2.42, 40.42], [1.08, 0.36, 39.82], [0.18, 2.34, 38.04], [1.35, 0.33, 37.44], [2.56, 2.41, 35.66], [0.09, 2.23, 33.96], [1.39, 0.28, 33.38], [3.45, 4.48, 56.77], [4.64, 2.42, 56.58], [-1.3, 4.48, 54.86], [3.46, 4.48, 53.18], [4.65, 2.42, 52.55], [3.45, 4.48, 50.78], [4.65, 2.42, 50.17], [-1.3, 4.48, 48.48], [3.46, 4.48, 46.79], [4.65, 2.42, 46.18], [3.45, 4.48, 44.41], [4.65, 2.42, 43.8], [-1.3, 4.48, 42.11], [3.46, 4.48, 40.42], [4.65, 2.42, 39.82], [3.71, 4.37, 38.1], [4.88, 2.32, 37.45], [-1.11, 4.41, 35.83], [3.76, 4.49, 34.15], [5.17, 1.53, 33.21], [3.45, 0.35, 56.77], [1.07, 4.48, 56.58], [5.84, 0.36, 54.86], [3.46, 0.36, 53.18], [1.08, 4.48, 52.55], [3.45, 0.35, 50.78], [1.08, 4.48, 50.17], [5.84, 0.36, 48.48], [3.46, 0.36, 46.79], [1.08, 4.48, 46.18], [3.45, 0.35, 44.41], [1.08, 4.48, 43.8], [5.84, 0.36, 42.11], [3.46, 0.36, 40.42], [1.08, 4.48, 39.82], [3.71, 0.3, 38.07], [1.34, 4.37, 37.45], [6.09, 0.23, 35.82], [3.63, 0.22, 34.18], [0.4, 4.38, 33.21]], "largest_force_eV_per_A": 0.069}, "notes_on_the_results": {"warnings": ["In the slab of ThCu₂P₂, the elements' potentials have shifted from the bulk's by amounts that differ by 0.44 eV, and their mean places its edges.", "In r²SCAN's narrower gaps the two crystals' bands overlap, so charge that passes between them may make the offsets too small."]}, "run_times": ["structure search with the learned potential PET-MAD and D3 (140 atoms): 192 s on 16 vCPUs (AMD EPYC).", "r²SCAN+rVV10 potentials and edges of a bulk crystal in our DFT code, 2 runs (5 atoms): 5 to 8 s each on 16 vCPUs (AMD EPYC).", "HSE06 band edges of a bulk crystal in our DFT code, 2 runs (5 atoms): 7 to 13 s each on 16 vCPUs (AMD EPYC, Intel Xeon).", "r²SCAN+rVV10 relaxation of a slab in our DFT code, 3 runs (60 to 140 atoms): 174 to 2,541 s each on 16 vCPUs (Intel Xeon).", "r²SCAN+rVV10 single point of a slab in our DFT code, 3 runs (60 to 140 atoms): 58 to 394 s each on 16 vCPUs (Intel Xeon)."]}